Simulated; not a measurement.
{"series": "added S, on bare ZrN(100)", "what_changes": "the coverage", "about": "These values are gathered from the members' own records, and the series may have further members that aren't given here. A pair of members is compared in the methods that have both. The methods disagree on it if two put it in opposite orders, each by more than any stated margin, and it's otherwise too close to tell if one is within that margin. Signs are counted likewise. A percentage is null where the mean size is within the margin. Agreement between methods doesn't show that they're right.", "quantities": [{"quantity": "the mean energy of 1/2 S₂(g) → S(surface), in eV", "methods_and_checks": ["r²SCAN+rVV10, on the lowest structures that a search on learned potentials and DFT's relaxations found. A mean or a change counts from the starting surface. RPBE and rev-vdW-DF2 are single points on the r²SCAN+rVV10 structures and lattice, and of those only rev-vdW-DF2 has dispersion. The cell keeps the untreated lattice, so a modified layer can be strained. Energies have no zero-point, thermal or spin–orbit terms, and none is a barrier. These values haven't been checked against measurements."], "members": [{"member": "1.2 per nm², or 1/8 for each (1×1) cell of the unreconstructed face", "note": "The added atoms lie on the surface, and break none of its back bonds.", "r²SCAN+rVV10": -2.66, "RPBE": -1.96, "rev-vdW-DF2": -2.29}, {"member": "2.4 per nm², or 1/4 for each (1×1) cell of the unreconstructed face", "note": "The added atoms lie on the surface, and break none of its back bonds.", "r²SCAN+rVV10": -2.53, "RPBE": -1.83, "rev-vdW-DF2": -2.18}, {"member": "4.8 per nm², or 1/2 for each (1×1) cell of the unreconstructed face", "note": "Back bonds broken in the cell: 6. Added atoms that lie beneath a neighbour: 0. Atoms other than H, N, O, S and halogens that lie over 1.2 Å from the starting places that they best match: 2 Zr (up to 2.1 Å; 1 lifted by over 1.5 Å, and at most 1.7).", "r²SCAN+rVV10": -2.49, "RPBE": -1.83, "rev-vdW-DF2": -2.1}, {"member": "7.2 per nm², or 3/4 for each (1×1) cell of the unreconstructed face", "note": "Back bonds broken in the cell: 12. Added atoms that lie beneath a neighbour: 0. Atoms other than H, N, O, S and halogens that lie over 1.2 Å from the starting places that they best match: 4 Zr (up to 2.2 Å). Its own record lists a doubt.", "r²SCAN+rVV10": -2.61, "RPBE": -1.92, "rev-vdW-DF2": -2.23}, {"member": "9.5 per nm², or 1 for each (1×1) cell of the unreconstructed face", "note": "Back bonds broken in the cell: 16. Added atoms that lie beneath a neighbour: 0. Atoms other than H, N, O, S and halogens that lie over 1.2 Å from the starting places that they best match: 4 Zr (up to 2.2 Å). Its own record lists a doubt.", "r²SCAN+rVV10": -2.42, "RPBE": -1.72, "rev-vdW-DF2": -2.06}, {"member": "14.3 per nm², or 3/2 for each (1×1) cell of the unreconstructed face", "note": "Back bonds broken in the cell: 24. Added atoms that lie beneath a neighbour: 4. Atoms other than H, N, O, S and halogens that lie over 1.2 Å from the starting places that they best match: 8 Zr (up to 3.2 Å; 4 lifted by over 1.5 Å, and at most 2.9). With so many moved, another matching of the atoms could give far fewer broken and new bonds. Its own record lists a doubt.", "r²SCAN+rVV10": -1.84, "RPBE": -1.24, "rev-vdW-DF2": -1.58}, {"member": "19.1 per nm², or 2 for each (1×1) cell of the unreconstructed face", "note": "Back bonds broken in the cell: 45. Added atoms that lie beneath a neighbour: 10. Atoms other than H, N, O, S and halogens that lie over 1.2 Å from the starting places that they best match: 11 Zr (up to 5.2 Å; 6 lifted by over 1.5 Å, and at most 4.7). With so many moved, another matching of the atoms could give far fewer broken and new bonds. New bonds among the surface's own atoms: 7 Zr–N. Its own record lists a doubt.", "r²SCAN+rVV10": -1.5, "RPBE": -0.93, "rev-vdW-DF2": -1.26}], "agreement": {"margin": 0.03, "all methods": {"on_each_member's_sign": {"agree": 7, "disagree": 0}, "on_each_pair's_order": {"agree": 20, "disagree": 0, "too_close_to_tell": 1}}, "RPBE against r²SCAN+rVV10": {"on_each_member's_sign": {"agree": 7, "disagree": 0}, "on_each_pair's_order": {"agree": 20, "disagree": 0, "too_close_to_tell": 1}, "mean_difference": 0.66, "mean_absolute_difference_as_percent_of_the_mean_size": 28.8, "mean_absolute_difference_in_changes_between_members_as_percent_of_their_mean_size": 12.3}, "rev-vdW-DF2 against r²SCAN+rVV10": {"on_each_member's_sign": {"agree": 7, "disagree": 0}, "on_each_pair's_order": {"agree": 21, "disagree": 0}, "mean_difference": 0.336, "mean_absolute_difference_as_percent_of_the_mean_size": 14.6, "mean_absolute_difference_in_changes_between_members_as_percent_of_their_mean_size": 13.8}}}, {"quantity": "the change of the work function, in eV", "methods_and_checks": [{"for": ["1.2 per nm², or 1/8 for each (1×1) cell of the unreconstructed face", "2.4 per nm², or 1/4 for each (1×1) cell of the unreconstructed face"], "about": "r²SCAN+rVV10, on the lowest structures that a search on learned potentials and DFT's relaxations found. A mean or a change counts from the starting surface. RPBE and rev-vdW-DF2 are single points on the r²SCAN+rVV10 structures and lattice, and of those only rev-vdW-DF2 has dispersion. The cell keeps the untreated lattice, so a modified layer can be strained. Energies have no zero-point, thermal or spin–orbit terms, and none is a barrier. These values haven't been checked against measurements."}, {"for": ["4.8 per nm², or 1/2 for each (1×1) cell of the unreconstructed face", "7.2 per nm², or 3/4 for each (1×1) cell of the unreconstructed face", "9.5 per nm², or 1 for each (1×1) cell of the unreconstructed face", "14.3 per nm², or 3/2 for each (1×1) cell of the unreconstructed face", "19.1 per nm², or 2 for each (1×1) cell of the unreconstructed face"], "about": "r²SCAN+rVV10, on the lowest structures that a search on learned potentials and DFT's relaxations found. A mean or a change counts from the starting surface. RPBE and rev-vdW-DF2 are single points on the r²SCAN+rVV10 structures and lattice, and of those only rev-vdW-DF2 has dispersion. The cell keeps the untreated lattice, so a modified layer can be strained. Energies have no zero-point, thermal or spin–orbit terms, and none is a barrier. These values haven't been checked against measurements. A rebuilt layer's shift of levels depends on the structure that its search ended in, which all the methods share. In 76 such layers a second search moved it by a mean 22% (0.24 eV) in r²SCAN+rVV10, and by up to 2 eV, with a change of sign. It moved 78 plain overlayers' shifts by a mean 4%, and seven of those by 0.05 to 0.5 eV."}], "members": [{"member": "1.2 per nm², or 1/8 for each (1×1) cell of the unreconstructed face", "r²SCAN+rVV10": 1.4, "RPBE": 1.42, "rev-vdW-DF2": 1.25}, {"member": "2.4 per nm², or 1/4 for each (1×1) cell of the unreconstructed face", "r²SCAN+rVV10": 2.49, "RPBE": 2.47, "rev-vdW-DF2": 2.23}, {"member": "4.8 per nm², or 1/2 for each (1×1) cell of the unreconstructed face", "r²SCAN+rVV10": 2.95, "RPBE": 2.94, "rev-vdW-DF2": 2.65}, {"member": "7.2 per nm², or 3/4 for each (1×1) cell of the unreconstructed face", "note": "Its own record lists a doubt.", "r²SCAN+rVV10": 3.04, "RPBE": 3.03, "rev-vdW-DF2": 2.73}, {"member": "9.5 per nm², or 1 for each (1×1) cell of the unreconstructed face", "note": "Its own record lists a doubt.", "r²SCAN+rVV10": 4.04, "RPBE": 3.92, "rev-vdW-DF2": 3.63}, {"member": "14.3 per nm², or 3/2 for each (1×1) cell of the unreconstructed face", "note": "Its own record lists a doubt.", "r²SCAN+rVV10": 2.49, "RPBE": 2.5, "rev-vdW-DF2": 2.17}, {"member": "19.1 per nm², or 2 for each (1×1) cell of the unreconstructed face", "note": "Its own record lists a doubt.", "r²SCAN+rVV10": 3.94, "RPBE": 3.78, "rev-vdW-DF2": 3.44}], "agreement": {"margin": 0.03, "all methods": {"on_each_member's_sign": {"agree": 7, "disagree": 0}, "on_each_pair's_order": {"agree": 20, "disagree": 0, "too_close_to_tell": 1}}, "RPBE against r²SCAN+rVV10": {"on_each_member's_sign": {"agree": 7, "disagree": 0}, "on_each_pair's_order": {"agree": 20, "disagree": 0, "too_close_to_tell": 1}, "mean_difference": -0.0414, "mean_absolute_difference_as_percent_of_the_mean_size": 1.7, "mean_absolute_difference_in_changes_between_members_as_percent_of_their_mean_size": 7.1}, "rev-vdW-DF2 against r²SCAN+rVV10": {"on_each_member's_sign": {"agree": 7, "disagree": 0}, "on_each_pair's_order": {"agree": 20, "disagree": 0, "too_close_to_tell": 1}, "mean_difference": -0.321, "mean_absolute_difference_as_percent_of_the_mean_size": 11.1, "mean_absolute_difference_in_changes_between_members_as_percent_of_their_mean_size": 12.0}}}, {"quantity": "the energy to take off Zr(g), in eV", "methods_and_checks": ["r²SCAN+rVV10. Each value is one local removal from the lowest structure that a search found, with ligands from within 5 Å. What stays behind was only relaxed, so a value is an upper bound, and can jump by several eV between members with the atom that was within reach and how well its hole heals. All the methods share those structures, so their agreement doesn't make such a jump a trend in etching. None has been checked against a measurement. RPBE and rev-vdW-DF2 are single points on the r²SCAN+rVV10 structures and lattice, and of those only rev-vdW-DF2 has dispersion. The cell keeps the untreated lattice, so a modified layer can be strained. Energies have no zero-point, thermal or spin–orbit terms, and none is a barrier."], "members": [{"member": "1.2 per nm², or 1/8 for each (1×1) cell of the unreconstructed face", "note": "Bonds cut: 5 Zr–N and 1 Zr–S.", "r²SCAN+rVV10": 9.12, "RPBE": 8.38, "rev-vdW-DF2": 9.74}, {"member": "2.4 per nm², or 1/4 for each (1×1) cell of the unreconstructed face", "note": "Bonds cut: 5 Zr–N and 1 Zr–S.", "r²SCAN+rVV10": 8.81, "RPBE": 8.18, "rev-vdW-DF2": 9.44}, {"member": "4.8 per nm², or 1/2 for each (1×1) cell of the unreconstructed face", "note": "Bonds cut: 5 Zr–N and 1 Zr–S.", "r²SCAN+rVV10": 8.59, "RPBE": 7.94, "rev-vdW-DF2": 9.22}, {"member": "7.2 per nm², or 3/4 for each (1×1) cell of the unreconstructed face", "note": "Bonds cut: 2 Zr–N and 2 Zr–S. Its own record lists a doubt.", "r²SCAN+rVV10": 10.58, "RPBE": 9.51, "rev-vdW-DF2": 10.85}, {"member": "9.5 per nm², or 1 for each (1×1) cell of the unreconstructed face", "note": "Bonds cut: 2 Zr–N and 4 Zr–S. Its own record lists a doubt.", "r²SCAN+rVV10": 11.66, "RPBE": 10.41, "rev-vdW-DF2": 11.6}, {"member": "14.3 per nm², or 3/2 for each (1×1) cell of the unreconstructed face", "note": "Bonds cut: 2 Zr–N and 3 Zr–S. With the rest in its lowest known form it would be 11.78 eV in r²SCAN+rVV10. Its own record lists a doubt.", "r²SCAN+rVV10": 12.07, "RPBE": 10.98, "rev-vdW-DF2": 12.14}, {"member": "19.1 per nm², or 2 for each (1×1) cell of the unreconstructed face", "note": "Bonds cut: 5 Zr–S and 1 Zr–N. Its own record lists a doubt.", "r²SCAN+rVV10": 11.59, "RPBE": 10.33, "rev-vdW-DF2": 11.52}], "agreement": {"margin": 0.03, "all methods": {"on_each_member's_sign": {"agree": 7, "disagree": 0}, "on_each_pair's_order": {"agree": 21, "disagree": 0}}, "RPBE against r²SCAN+rVV10": {"on_each_member's_sign": {"agree": 7, "disagree": 0}, "on_each_pair's_order": {"agree": 21, "disagree": 0}, "mean_difference": -0.956, "mean_absolute_difference_as_percent_of_the_mean_size": 9.2, "mean_absolute_difference_in_changes_between_members_as_percent_of_their_mean_size": 18.5}, "rev-vdW-DF2 against r²SCAN+rVV10": {"on_each_member's_sign": {"agree": 7, "disagree": 0}, "on_each_pair's_order": {"agree": 21, "disagree": 0}, "mean_difference": 0.299, "mean_absolute_difference_as_percent_of_the_mean_size": 3.2, "mean_absolute_difference_in_changes_between_members_as_percent_of_their_mean_size": 21.7}}}]}